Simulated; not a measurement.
{"step": "Me-amd* → CH3NC(CH3)NCH2* + H*", "abbreviations": {"Me-amd": "N,N'-dimethylacetamidinate, C4H9N2"}, "face": "η₂-CuAl(001)", "method": "r²SCAN+rVV10 single points in two plane-wave PAW programs, our DFT code and VASP 6.6.1 (at 600 eV, mostly on its GW or hard potentials, with real-space projectors and from a rough start in RPBE), on a saddle and the minima on its two sides, as rev-vdW-DF2 made them from a learned potential's path. They share the slab of 115 atoms, the k-mesh and the smearing. Both values are without spin, so that they can be compared. rev-vdW-DF2 found no moment at the saddle, though r²SCAN may have a lower, magnetic state. The minima needn't be the lowest states of the reactants and products, and a star marks what is adsorbed. This tests the programs, and says nothing of the functional's own error.", "bonded": {"before": "N to 1 Al (×2)", "top": "N to 1 Al (×2); C to 1 Al; H to 1 Al and 1 Cu", "after": "N to 1 Al (×2); C to 1 Al; H to 1 Al and 2 Cu"}, "top_above_the_minimum_before_it_eV": {"our DFT code": 1.768, "VASP": 1.758, "difference": "0.010 eV, 0.6% of their mean size"}, "top_above_the_minimum_after_it_eV": {"our DFT code": 0.888, "VASP": 0.886, "difference": "0.002 eV, 0.2% of their mean size"}, "run_times": ["r²SCAN+rVV10 single point on a slab in our DFT code, with a search for lower electronic states, 3 runs (130 atoms): 249 to 380 s each on 16 vCPUs (AMD EPYC, Intel Xeon)."]}